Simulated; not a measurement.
{"formula": "Ca3V2O3S4", "space_group": "P6_3", "property": "orbital make-up of the electronic states", "method": {"name": "r²SCAN, with Löwdin's projections of the states", "program": "our DFT code", "known_error": "In our tests on 61 crystals, our DFT code and VASP agreed within 0.05 eV on a centre and 1 point on a share nine times in ten, but another choice of orbitals often changes a share by 10 to 60% of itself, and typically moves a centre by 0.1 eV, or by 0.3 for an early metal's d and 0.7 for a metal's p."}, "notes": ["Our DFT code projects the states on free atoms' orbitals, made orthogonal by Löwdin's method, and our own script averages over energy, so counts and shares are approximate.", "A shell's centre is the mean energy of the middle 80% of its filled states, over all its element's atoms, and its marks are the means around their 10% and 90% points. Its count includes its share of the bonds, so a formally empty shell has one too.", "What a shell has below the lowest energy that is counted, as in the 2s bands of N, O and F, is left out, so its count can be short.", "Energies are from the valence-band top, and states are counted down to −12 eV. A shell may have gaps between its marks, so its centre is a mean and needn't be a level. Weight in a distant band can pull a mark far out, and the centre too.", "The shares of the highest filled and the lowest empty state are means over any states that are degenerate with them. Those within 0.3 eV can differ, since a flatter band nearby can outweigh that state.", "The rest of the states lies in shells that aren't named, such as most elements' outer s, or in no orbital, as between the atoms. Most metals' empty p shells aren't projected on, so their neighbours' counts and shares take in part of that weight.", "The empty d shell of Ca is projected on for the shares, and not for the counts.", "The d shell of Ca is wide enough to take in part of the neighbours' states, so its weight in the filled states can be too high.", "The remaining notes are on the crystal's structure and ground state.", "r²SCAN can choose the wrong magnetic order, or give one to a crystal that really has none."], "caution": "The crystal's structure or ground state is in some doubt; see the notes after the results.", "values": {"filled_shells": {"V 3d": {"electrons_per_atom": 3.3, "centre_eV": -3.69, "lower_mark_eV": -6.0, "upper_mark_eV": -0.3}, "O 2p": {"electrons_per_atom": 4.9, "centre_eV": -4.93, "lower_mark_eV": -6.0, "upper_mark_eV": -3.2}, "S 3p": {"electrons_per_atom": 5.0, "centre_eV": -3.02, "lower_mark_eV": -4.7, "upper_mark_eV": -1.5}}, "shares_within_0.3_eV_of_the_valence_band_top_percent": {"V 3d": 70, "S 3p": 23, "Ca 3d": 3, "O 2p": 1, "the rest": 3}, "shares_within_0.3_eV_of_the_conduction_band_bottom_percent": {"V 3d": 70, "S 3p": 23, "Ca 3d": 4, "O 2p": 1, "the rest": 3}, "shares_of_the_highest_filled_state_percent": {"V 3d": 69, "S 3p": 25, "Ca 3d": 3, "O 2p": 1, "the rest": 3}, "shares_of_the_lowest_empty_state_percent": {"V 3d": 71, "S 3p": 20, "Ca 3d": 3, "O 2p": 1, "the rest": 5}, "other_spins_edge_below_the_valence_band_top_eV": 0.82, "other_spins_edge_above_the_conduction_band_bottom_eV": 0.44, "top_and_bottom_have_opposite_spins": false}, "structure": {"cell": {"a": 9.243, "c": 5.791}, "sites": [["Ca", "6c", 0.0582, 0.3765, 0], ["V", "2a", 0, 0, 0.2825], ["V", "2b", "1/3", "2/3", 0.6271], ["O", "6c", 0.1375, 0.5961, 0.7294], ["S", "2b", "1/3", "2/3", 0.2442], ["S", "6c", 0.0331, 0.2273, 0.5329]], "relaxed_in": "r²SCAN", "starting_structure": "a guess, made by putting other elements into another crystal's structure, and relaxing or resizing it with learned potentials"}, "ground_state": {"method": "r²SCAN", "program": "our DFT code", "energy_above_hull_meV_per_atom": 28, "magnetic_order": "ferromagnetic", "kind_of_order_is_decided_in_this_method": false}, "notes_on_the_results": {"notes": ["The remaining notes are on the crystal's structure and ground state.", "The magnetic order is undecided, since the lowest states are too close to rank with confidence.", "A distortion to a lower symmetry shifts atoms by up to 0.01 Å, which is averaged out in the structure that is given.", "Without a U, the gap in r²SCAN of a compound with moments on an open d shell can be several times too narrow."]}, "run_times": {"this_property": ["Our DFT code, r²SCAN single point with density of states, 4 runs (24 atoms, 490-point k-mesh for the density of states, spin-polarised): from 5.2 min to 6.5 min (both of those: 175 k-points) on 16 vCPUs (AMD EPYC), summing to 23 min.", "Of these, the runs added for the analysis of the shells (methods run: r²SCAN) used 3.2 vCPU-hours.", "Of these, the runs added for the analysis of the band edges (methods run: r²SCAN) used 2.9 vCPU-hours.", "A calculation may also rest on runs that weren't added for it."]}}